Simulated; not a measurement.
{"series": "Ni5Al3 (space group Cmmm) with any excess held in solution", "what_changes": "the composition", "about": "These values are gathered from the members' own records, and the series may have further members that aren't given here. A pair of members is compared in the methods that have both. The methods disagree on it if two put it in opposite orders, each by more than any stated margin, and it's otherwise too close to tell if one is within that margin. Signs are counted likewise. A percentage is null where the mean size is within the margin. Agreement between methods doesn't show that they're right.", "quantities": [{"quantity": "the activation energy for carrying Al through the bulk, in the direction where it's least, in eV", "methods_and_checks": ["Plane-wave DFT, on the structures of each member's meta-GGA, which began from a learned potential's search. PBEsol and RPBE are single points. An activation energy is the slope of the net transport's Arrhenius plot at 300 °C, with dilute defects in equilibrium, and includes their formation. In a compound a tracer's can be lower. This method missed its lab check. The main method differed from the measured values of 12 energies of vacancies' formation and migration by 12% on average; 5 elements' activation energies of self-diffusion by 3% on average; 5 elements' diffusion coefficients at high temperatures by a factor of 6.9 on average (all too low); 7 tracers' activation energies in compounds by 27% on average (5 too high); and 4 tracers' diffusion coefficients in compounds by a factor of 110 on average (all too low). Those are in Al, Co, Cu, Mo, MoSi2, Ni2Si, Ni3Al, NiAl, TiAl and W, and we found no firm value for Ru, Rh or Ir. Only the compounds' tracers were outside our limits. Compounds were taken as exactly stoichiometric, though a slight excess of one element can move their energies by more than these misses."], "members": [{"member": "0.2 at.% more Ni", "note": "For the Ni antisite with a vacancy: The potential's search left paths untried or unsettled that might be lower along a and along b. On the potential it also had a lower form that was too wide, deep or tangled to be followed.", "r²SCAN": 2.7, "PBEsol": 2.61, "RPBE": 2.31}, {"member": "stoichiometric", "note": "For the Al antisite with a vacancy: The potential's search left paths untried or unsettled that might be lower along a and along b.", "r²SCAN": 2.97, "PBEsol": 2.88, "RPBE": 2.57}, {"member": "0.2 at.% more Al", "note": "For the Al antisite with a vacancy: The potential's search left paths untried or unsettled that might be lower along a and along b.", "r²SCAN": 3.1, "PBEsol": 2.78, "RPBE": 2.59}], "agreement": {"margin": 0.05, "all methods": {"on_each_member's_sign": {"agree": 3, "disagree": 0}, "on_each_pair's_order": {"agree": 2, "disagree": 1}}, "PBEsol against r²SCAN": {"on_each_member's_sign": {"agree": 3, "disagree": 0}, "on_each_pair's_order": {"agree": 2, "disagree": 1}, "mean_difference": -0.167, "mean_absolute_difference_as_percent_of_the_mean_size": 5.7, "mean_absolute_difference_in_changes_between_members_as_percent_of_their_mean_size": 57.5}, "RPBE against r²SCAN": {"on_each_member's_sign": {"agree": 3, "disagree": 0}, "on_each_pair's_order": {"agree": 2, "disagree": 0, "too_close_to_tell": 1}, "mean_difference": -0.433, "mean_absolute_difference_as_percent_of_the_mean_size": 14.8, "mean_absolute_difference_in_changes_between_members_as_percent_of_their_mean_size": 30.0}}}, {"quantity": "the activation energy for carrying Ni through the bulk, in the direction where it's least, in eV", "methods_and_checks": ["Plane-wave DFT, on the structures of each member's meta-GGA, which began from a learned potential's search. PBEsol and RPBE are single points. An activation energy is the slope of the net transport's Arrhenius plot at 300 °C, with dilute defects in equilibrium, and includes their formation. In a compound a tracer's can be lower. This method missed its lab check. The main method differed from the measured values of 12 energies of vacancies' formation and migration by 12% on average; 5 elements' activation energies of self-diffusion by 3% on average; 5 elements' diffusion coefficients at high temperatures by a factor of 6.9 on average (all too low); 7 tracers' activation energies in compounds by 27% on average (5 too high); and 4 tracers' diffusion coefficients in compounds by a factor of 110 on average (all too low). Those are in Al, Co, Cu, Mo, MoSi2, Ni2Si, Ni3Al, NiAl, TiAl and W, and we found no firm value for Ru, Rh or Ir. Only the compounds' tracers were outside our limits. Compounds were taken as exactly stoichiometric, though a slight excess of one element can move their energies by more than these misses."], "members": [{"member": "0.2 at.% more Ni", "note": "For the Ni antisite with a vacancy: The potential's search left paths untried or unsettled that might be lower along a and along b. On the potential it also had a lower form that was too wide, deep or tangled to be followed.", "r²SCAN": 2.67, "PBEsol": 2.57, "RPBE": 2.29}, {"member": "stoichiometric", "note": "For the Al antisite with a vacancy: The potential's search left paths untried or unsettled that might be lower along a and along b.", "r²SCAN": 2.51, "PBEsol": 2.41, "RPBE": 2.14}, {"member": "0.2 at.% more Al", "note": "For the Al antisite with a vacancy: The potential's search left paths untried or unsettled that might be lower along a and along b.", "r²SCAN": 2.34, "PBEsol": 2.24, "RPBE": 1.98}], "agreement": {"margin": 0.05, "all methods": {"on_each_member's_sign": {"agree": 3, "disagree": 0}, "on_each_pair's_order": {"agree": 3, "disagree": 0}}, "PBEsol against r²SCAN": {"on_each_member's_sign": {"agree": 3, "disagree": 0}, "on_each_pair's_order": {"agree": 3, "disagree": 0}, "mean_difference": -0.1, "mean_absolute_difference_as_percent_of_the_mean_size": 4.0, "mean_absolute_difference_in_changes_between_members_as_percent_of_their_mean_size": 0.0}, "RPBE against r²SCAN": {"on_each_member's_sign": {"agree": 3, "disagree": 0}, "on_each_pair's_order": {"agree": 3, "disagree": 0}, "mean_difference": -0.37, "mean_absolute_difference_as_percent_of_the_mean_size": 14.8, "mean_absolute_difference_in_changes_between_members_as_percent_of_their_mean_size": 6.1}}}, {"quantity": "the activation energy for carrying whole formula units through the bulk, in the direction where it's least, in eV", "methods_and_checks": ["Plane-wave DFT, on the structures of each member's meta-GGA, which began from a learned potential's search. PBEsol and RPBE are single points. An activation energy is the slope of the net transport's Arrhenius plot at 300 °C, with dilute defects in equilibrium, and includes their formation. In a compound a tracer's can be lower. This method missed its lab check. The main method differed from the measured values of 12 energies of vacancies' formation and migration by 12% on average; 5 elements' activation energies of self-diffusion by 3% on average; 5 elements' diffusion coefficients at high temperatures by a factor of 6.9 on average (all too low); 7 tracers' activation energies in compounds by 27% on average (5 too high); and 4 tracers' diffusion coefficients in compounds by a factor of 110 on average (all too low). Those are in Al, Co, Cu, Mo, MoSi2, Ni2Si, Ni3Al, NiAl, TiAl and W, and we found no firm value for Ru, Rh or Ir. Only the compounds' tracers were outside our limits. Compounds were taken as exactly stoichiometric, though a slight excess of one element can move their energies by more than these misses."], "members": [{"member": "0.2 at.% more Ni", "note": "For the Ni antisite with a vacancy: The potential's search left paths untried or unsettled that might be lower along a and along b. On the potential it also had a lower form that was too wide, deep or tangled to be followed.", "r²SCAN": 3.19, "PBEsol": 3.11, "RPBE": 2.8}, {"member": "stoichiometric", "note": "For the Al antisite with a vacancy: The potential's search left paths untried or unsettled that might be lower along a and along b.", "r²SCAN": 3.04, "PBEsol": 2.94, "RPBE": 2.64}, {"member": "0.2 at.% more Al", "note": "For the Al antisite with a vacancy: The potential's search left paths untried or unsettled that might be lower along a and along b.", "r²SCAN": 3.09, "PBEsol": 2.83, "RPBE": 2.62}], "agreement": {"margin": 0.05, "all methods": {"on_each_member's_sign": {"agree": 3, "disagree": 0}, "on_each_pair's_order": {"agree": 2, "disagree": 0, "too_close_to_tell": 1}}, "PBEsol against r²SCAN": {"on_each_member's_sign": {"agree": 3, "disagree": 0}, "on_each_pair's_order": {"agree": 2, "disagree": 0, "too_close_to_tell": 1}, "mean_difference": -0.147, "mean_absolute_difference_as_percent_of_the_mean_size": 4.7, "mean_absolute_difference_in_changes_between_members_as_percent_of_their_mean_size": 120.0}, "RPBE against r²SCAN": {"on_each_member's_sign": {"agree": 3, "disagree": 0}, "on_each_pair's_order": {"agree": 2, "disagree": 0, "too_close_to_tell": 1}, "mean_difference": -0.42, "mean_absolute_difference_as_percent_of_the_mean_size": 13.5, "mean_absolute_difference_in_changes_between_members_as_percent_of_their_mean_size": 53.3}}}]}